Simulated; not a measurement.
{"series": "The size of an interstitial Ru in crystals with a gap, at the charge -1", "what_changes": "the host", "about": "These values are gathered from the members' own records, and the series may have further members that aren't given here. A pair of members is compared in the methods that have both. The methods disagree on it if two put it in opposite orders, each by more than any stated margin, and it's otherwise too close to tell if one is within that margin. Signs are counted likewise. A percentage is null where the mean size is within the margin. Agreement between methods doesn't show that they're right.", "quantities": [{"quantity": "the relaxation volume with the Fermi level tied to the valence band's edge, in Å³", "methods_and_checks": ["Plane-wave PAW DFT, from supercells' stresses, with each method on its own lattice. Against measurements, and as a share of their mean size, HSE06 missed the volumes of 12 dopants in Si, Ge, GaAs and diamond by 20% on average, the pressure shifts of 16 levels in Si, Ge, GaAs and InP by 19%, and the traceless dipoles of 6 defects in Si and diamond by 26%, with every clear sign right. Most of those levels' shifts are largely the band's own. No other host was checked, and so no oxide or nitride."], "members": [{"member": "4H-SiC", "HSE06": 17.9, "DD-r²SCAN": 18.3, "r²SCAN": 18.8}, {"member": "silicon", "HSE06": -0.3, "DD-r²SCAN": -0.4, "r²SCAN": -0.6}], "agreement": {"margin": 0.7, "all methods": {"on_each_member's_sign": {"agree": 1, "disagree": 0, "too_close_to_tell": 1}, "on_each_pair's_order": {"agree": 1, "disagree": 0}}, "DD-r²SCAN against HSE06": {"on_each_member's_sign": {"agree": 1, "disagree": 0, "too_close_to_tell": 1}, "on_each_pair's_order": {"agree": 1, "disagree": 0}, "mean_difference": 0.15, "mean_absolute_difference_as_percent_of_the_mean_size": 2.7, "mean_absolute_difference_in_changes_between_members_as_percent_of_their_mean_size": 2.7}, "r²SCAN against HSE06": {"on_each_member's_sign": {"agree": 1, "disagree": 0, "too_close_to_tell": 1}, "on_each_pair's_order": {"agree": 1, "disagree": 0}, "mean_difference": 0.3, "mean_absolute_difference_as_percent_of_the_mean_size": 6.6, "mean_absolute_difference_in_changes_between_members_as_percent_of_their_mean_size": 6.6}}}]}